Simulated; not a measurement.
{"formula": "La5InAl5", "space_group": "P-6m2", "property": "plasma frequency and Fermi velocity", "method": {"name": "r²SCAN", "program": "The DFT code and BoltzTraP2 26.3.1", "known_error": "In our tests on 28 metals, its plasma frequencies missed the measured ones by 13% in the median and were mostly too high, most of all in the magnets Fe and FeSn, at 1.7 and 2.6 times the measured."}, "notes": ["BoltzTraP2 interpolated the bands from 392 irreducible k-points. The sums over the Fermi surface are at 300 K, without spin–orbit coupling. The plasma frequency is Drude's, unscreened. All electrons are taken to have one mean free path λ, which isn't calculated. Correlations that make electrons heavier are left out."], "structure": {"cell": {"a": 5.662, "c": 10.54}, "sites": [["La", "1a", 0, 0, 0], ["La", "2h", "1/3", "2/3", 0.3217], ["La", "2i", "2/3", "1/3", 0.2054], ["In", "1c", "1/3", "2/3", 0], ["Al", "2g", 0, 0, 0.2956], ["Al", "3k", 0.8277, 0.1723, 0.5]], "relaxed_in": "r²SCAN", "starting_structure": "a guess, made by putting other elements into another crystal's structure, and relaxing or resizing it with learned potentials"}, "values": {"plasma_frequency_eV": 2.09, "rms_fermi_velocity_1e5_m_per_s": 2.65, "resistivity_times_mean_free_path_1e-16_ohm_m2": 31.3, "lowest_plasma_frequency_eV": 2.05, "highest_plasma_frequency_eV": 2.11, "resistivity_times_mean_free_path_along_best_axis_1e-16_ohm_m2": 29.7, "resistivity_times_mean_free_path_along_worst_axis_1e-16_ohm_m2": 32.1}, "ground_state": {"method": "r²SCAN", "program": "dft", "energy_above_hull_meV_per_atom": 0, "magnetic_order": "none"}, "notes_on_the_results": {"notes": ["The plasma frequency is 2.11 eV in the ab plane and 2.05 along c, with a root mean square of 2.09. On their own k-mesh, these sums have 0.64 states per eV and atom at the Fermi level.", "The resistivity times λ is 32.1 × 10⁻¹⁶ Ω m² in the ab plane and 29.7 along c, with a harmonic mean of 31.3."]}, "run_times": {"this_property": ["r²SCAN single point with band energies (11 atoms, 196 k-points, bands at 30 k-points): 42 s on 4 vCPUs (AMD EPYC).", "r²SCAN single point with band energies, 6 runs (11 atoms, 196 k-points): from 20 s (bands at 76 k-points) to 46 s (bands at 320 k-points) on 16 vCPUs (AMD EPYC), summing to 3.4 min.", "BoltzTraP2, band interpolation and Boltzmann transport, 4 runs (11 atoms, 7 bands): from 4 s (30 irreducible k-points) to 6 s (392 irreducible k-points) on 4 vCPUs (AMD EPYC), summing to 18 s.", "Together these used 58 vCPU-minutes."]}}